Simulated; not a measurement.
{"series": "Solutes at the B step (close-packed, with a triangular microfacet) on Pt(111)", "what_changes": "the guest", "about": "These values are gathered from the members' own records, and the series may have further members that aren't given here. A pair of members is compared in the methods that have both. The methods disagree on it if two put it in opposite orders, each by more than any stated margin, and it's otherwise too close to tell if one is within that margin. Signs are counted likewise. A percentage is null where the mean size is within the margin. Agreement between methods doesn't show that they're right.", "quantities": [{"quantity": "the binding to the step, in eV", "methods_and_checks": ["Single points in VASP on PBEsol's structures, each stretched to the method's own bulk lattice, at 0 K and with no reconstruction. The method missed our check of whether guests gather at steps: r²SCAN+rVV10 matched 27 of 29 observations on our usual k-mesh, but so does always guessing steps. The cell's size is the largest numerical error that we found. In PBEsol tests of guests on Cu, Mo and Ru, terraces about 1.5 times as wide moved the binding by 0.01 to 0.12 eV, which is 5 to 40% of those over 0.1 eV."], "members": [{"member": "Ag", "note": "This metal is nearly magnetic, and spin wasn't tried, so r²SCAN+rVV10's values may not be of its lowest state.", "r²SCAN+rVV10": 0.27, "PBEsol": 0.31, "RPBE": 0.29}, {"member": "Co", "PBEsol": 0.05, "RPBE": 0.01, "LDA": 0.08}, {"member": "Cu", "note": "This metal is nearly magnetic, and spin wasn't tried, so r²SCAN+rVV10's values may not be of its lowest state.", "r²SCAN+rVV10": 0.17, "PBEsol": 0.22, "RPBE": 0.15}, {"member": "Fe", "PBEsol": 0.06, "RPBE": 0.11, "LDA": 0.06}], "agreement": {"margin": 0.05, "all methods": {"on_each_member's_sign": {"agree": 3, "disagree": 0, "too_close_to_tell": 1}, "on_each_pair's_order": {"agree": 4, "disagree": 0, "too_close_to_tell": 2}}, "RPBE against PBEsol": {"on_each_member's_sign": {"agree": 3, "disagree": 0, "too_close_to_tell": 1}, "on_each_pair's_order": {"agree": 4, "disagree": 0, "too_close_to_tell": 2}, "mean_difference": -0.02, "mean_absolute_difference_as_percent_of_the_mean_size": 28.1, "mean_absolute_difference_in_changes_between_members_as_percent_of_their_mean_size": 40.4}, "r²SCAN+rVV10 against PBEsol": {"on_each_member's_sign": {"agree": 2, "disagree": 0}, "on_each_pair's_order": {"agree": 1, "disagree": 0}, "mean_difference": -0.045, "mean_absolute_difference_as_percent_of_the_mean_size": 17.0, "mean_absolute_difference_in_changes_between_members_as_percent_of_their_mean_size": 11.1}, "LDA against PBEsol": {"on_each_member's_sign": {"agree": 1, "disagree": 0, "too_close_to_tell": 1}, "on_each_pair's_order": {"agree": 0, "disagree": 0, "too_close_to_tell": 1}, "mean_difference": 0.015, "mean_absolute_difference_as_percent_of_the_mean_size": 27.3, "mean_absolute_difference_in_changes_between_members_as_percent_of_their_mean_size": null}}}, {"quantity": "the energy in the edge, relative to that in the terrace, in eV", "methods_and_checks": ["Single points in VASP on PBEsol's structures, each stretched to the method's own bulk lattice, at 0 K and with no reconstruction. The method missed our check of whether guests gather at steps: r²SCAN+rVV10 matched 27 of 29 observations on our usual k-mesh, but so does always guessing steps. The cell's size is the largest numerical error that we found. In PBEsol tests of guests on Cu, Mo and Ru, terraces about 1.5 times as wide moved the binding by 0.01 to 0.12 eV, which is 5 to 40% of those over 0.1 eV."], "members": [{"member": "Ag", "note": "This metal is nearly magnetic, and spin wasn't tried, so r²SCAN+rVV10's values may not be of its lowest state.", "r²SCAN+rVV10": -0.27, "PBEsol": -0.31, "RPBE": -0.29}, {"member": "Co", "PBEsol": -0.05, "RPBE": 0.0, "LDA": -0.08}, {"member": "Cu", "note": "This metal is nearly magnetic, and spin wasn't tried, so r²SCAN+rVV10's values may not be of its lowest state.", "r²SCAN+rVV10": -0.17, "PBEsol": -0.22, "RPBE": -0.15}, {"member": "Fe", "PBEsol": -0.06, "RPBE": 0.0, "LDA": -0.06}], "agreement": {"margin": 0.05, "all methods": {"on_each_member's_sign": {"agree": 2, "disagree": 0, "too_close_to_tell": 2}, "on_each_pair's_order": {"agree": 5, "disagree": 0, "too_close_to_tell": 1}}, "RPBE against PBEsol": {"on_each_member's_sign": {"agree": 2, "disagree": 0, "too_close_to_tell": 2}, "on_each_pair's_order": {"agree": 5, "disagree": 0, "too_close_to_tell": 1}, "mean_difference": 0.05, "mean_absolute_difference_as_percent_of_the_mean_size": 31.2, "mean_absolute_difference_in_changes_between_members_as_percent_of_their_mean_size": 17.0}, "r²SCAN+rVV10 against PBEsol": {"on_each_member's_sign": {"agree": 2, "disagree": 0}, "on_each_pair's_order": {"agree": 1, "disagree": 0}, "mean_difference": 0.045, "mean_absolute_difference_as_percent_of_the_mean_size": 17.0, "mean_absolute_difference_in_changes_between_members_as_percent_of_their_mean_size": 11.1}, "LDA against PBEsol": {"on_each_member's_sign": {"agree": 1, "disagree": 0, "too_close_to_tell": 1}, "on_each_pair's_order": {"agree": 0, "disagree": 0, "too_close_to_tell": 1}, "mean_difference": -0.015, "mean_absolute_difference_as_percent_of_the_mean_size": 27.3, "mean_absolute_difference_in_changes_between_members_as_percent_of_their_mean_size": null}}}, {"quantity": "the energy in the foot, relative to that in the terrace, in eV", "methods_and_checks": ["Single points in VASP on PBEsol's structures, each stretched to the method's own bulk lattice, at 0 K and with no reconstruction. The method missed our check of whether guests gather at steps: r²SCAN+rVV10 matched 27 of 29 observations on our usual k-mesh, but so does always guessing steps. The cell's size is the largest numerical error that we found. In PBEsol tests of guests on Cu, Mo and Ru, terraces about 1.5 times as wide moved the binding by 0.01 to 0.12 eV, which is 5 to 40% of those over 0.1 eV."], "members": [{"member": "Ag", "note": "This metal is nearly magnetic, and spin wasn't tried, so r²SCAN+rVV10's values may not be of its lowest state.", "r²SCAN+rVV10": 0.2, "PBEsol": 0.23, "RPBE": 0.2}, {"member": "Co", "PBEsol": 0.02, "RPBE": -0.01, "LDA": 0.04}, {"member": "Cu", "note": "This metal is nearly magnetic, and spin wasn't tried, so r²SCAN+rVV10's values may not be of its lowest state.", "r²SCAN+rVV10": 0.0, "PBEsol": 0.04, "RPBE": -0.01}, {"member": "Fe", "PBEsol": -0.05, "RPBE": -0.11, "LDA": -0.03}], "agreement": {"margin": 0.05, "all methods": {"on_each_member's_sign": {"agree": 1, "disagree": 0, "too_close_to_tell": 3}, "on_each_pair's_order": {"agree": 5, "disagree": 0, "too_close_to_tell": 1}}, "RPBE against PBEsol": {"on_each_member's_sign": {"agree": 1, "disagree": 0, "too_close_to_tell": 3}, "on_each_pair's_order": {"agree": 5, "disagree": 0, "too_close_to_tell": 1}, "mean_difference": -0.0425, "mean_absolute_difference_as_percent_of_the_mean_size": 50.0, "mean_absolute_difference_in_changes_between_members_as_percent_of_their_mean_size": 12.8}, "r²SCAN+rVV10 against PBEsol": {"on_each_member's_sign": {"agree": 1, "disagree": 0, "too_close_to_tell": 1}, "on_each_pair's_order": {"agree": 1, "disagree": 0}, "mean_difference": -0.035, "mean_absolute_difference_as_percent_of_the_mean_size": 25.9, "mean_absolute_difference_in_changes_between_members_as_percent_of_their_mean_size": 5.3}, "LDA against PBEsol": {"on_each_member's_sign": {"agree": 0, "disagree": 0, "too_close_to_tell": 2}, "on_each_pair's_order": {"agree": 1, "disagree": 0}, "mean_difference": 0.02, "mean_absolute_difference_as_percent_of_the_mean_size": null, "mean_absolute_difference_in_changes_between_members_as_percent_of_their_mean_size": 0.0}}}, {"quantity": "the energy added against the step, relative to that in the terrace, in eV", "methods_and_checks": ["Single points in VASP on PBEsol's structures, each stretched to the method's own bulk lattice, at 0 K and with no reconstruction. The method missed our check of whether guests gather at steps: r²SCAN+rVV10 matched 27 of 29 observations on our usual k-mesh, but so does always guessing steps. The cell's size is the largest numerical error that we found. In PBEsol tests of guests on Cu, Mo and Ru, terraces about 1.5 times as wide moved the binding by 0.01 to 0.12 eV, which is 5 to 40% of those over 0.1 eV."], "members": [{"member": "Ag", "note": "This metal is nearly magnetic, and spin wasn't tried, so r²SCAN+rVV10's values may not be of its lowest state.", "r²SCAN+rVV10": -0.19, "PBEsol": -0.22, "RPBE": -0.26}, {"member": "Co", "PBEsol": 0.38, "RPBE": 0.45, "LDA": 0.36}, {"member": "Cu", "note": "This metal is nearly magnetic, and spin wasn't tried, so r²SCAN+rVV10's values may not be of its lowest state.", "r²SCAN+rVV10": 0.01, "PBEsol": -0.04, "RPBE": 0.01}, {"member": "Fe", "PBEsol": 0.35, "RPBE": 0.38, "LDA": 0.38}], "agreement": {"margin": 0.05, "all methods": {"on_each_member's_sign": {"agree": 3, "disagree": 0, "too_close_to_tell": 1}, "on_each_pair's_order": {"agree": 5, "disagree": 0, "too_close_to_tell": 1}}, "RPBE against PBEsol": {"on_each_member's_sign": {"agree": 3, "disagree": 0, "too_close_to_tell": 1}, "on_each_pair's_order": {"agree": 5, "disagree": 0, "too_close_to_tell": 1}, "mean_difference": 0.0275, "mean_absolute_difference_as_percent_of_the_mean_size": 19.2, "mean_absolute_difference_in_changes_between_members_as_percent_of_their_mean_size": 16.0}, "r²SCAN+rVV10 against PBEsol": {"on_each_member's_sign": {"agree": 1, "disagree": 0, "too_close_to_tell": 1}, "on_each_pair's_order": {"agree": 1, "disagree": 0}, "mean_difference": 0.04, "mean_absolute_difference_as_percent_of_the_mean_size": 30.8, "mean_absolute_difference_in_changes_between_members_as_percent_of_their_mean_size": 11.1}, "LDA against PBEsol": {"on_each_member's_sign": {"agree": 2, "disagree": 0}, "on_each_pair's_order": {"agree": 0, "disagree": 0, "too_close_to_tell": 1}, "mean_difference": 0.005, "mean_absolute_difference_as_percent_of_the_mean_size": 6.8, "mean_absolute_difference_in_changes_between_members_as_percent_of_their_mean_size": null}}}, {"quantity": "the energy added on the terrace, relative to that in the terrace, in eV", "methods_and_checks": ["Single points in VASP on PBEsol's structures, each stretched to the method's own bulk lattice, at 0 K and with no reconstruction. The method missed our check of whether guests gather at steps: r²SCAN+rVV10 matched 27 of 29 observations on our usual k-mesh, but so does always guessing steps. The cell's size is the largest numerical error that we found. In PBEsol tests of guests on Cu, Mo and Ru, terraces about 1.5 times as wide moved the binding by 0.01 to 0.12 eV, which is 5 to 40% of those over 0.1 eV."], "members": [{"member": "Ag", "note": "This metal is nearly magnetic, and spin wasn't tried, so r²SCAN+rVV10's values may not be of its lowest state.", "r²SCAN+rVV10": 0.32, "PBEsol": 0.32, "RPBE": 0.06}, {"member": "Co", "PBEsol": 1.1, "RPBE": 0.92, "LDA": 1.14}, {"member": "Cu", "note": "This metal is nearly magnetic, and spin wasn't tried, so r²SCAN+rVV10's values may not be of its lowest state.", "r²SCAN+rVV10": 0.61, "PBEsol": 0.58, "RPBE": 0.44}, {"member": "Fe", "PBEsol": 1.1, "RPBE": 0.97, "LDA": 1.16}], "agreement": {"margin": 0.05, "all methods": {"on_each_member's_sign": {"agree": 4, "disagree": 0}, "on_each_pair's_order": {"agree": 5, "disagree": 0, "too_close_to_tell": 1}}, "RPBE against PBEsol": {"on_each_member's_sign": {"agree": 4, "disagree": 0}, "on_each_pair's_order": {"agree": 5, "disagree": 0, "too_close_to_tell": 1}, "mean_difference": -0.178, "mean_absolute_difference_as_percent_of_the_mean_size": 22.9, "mean_absolute_difference_in_changes_between_members_as_percent_of_their_mean_size": 15.0}, "r²SCAN+rVV10 against PBEsol": {"on_each_member's_sign": {"agree": 2, "disagree": 0}, "on_each_pair's_order": {"agree": 1, "disagree": 0}, "mean_difference": 0.015, "mean_absolute_difference_as_percent_of_the_mean_size": 3.3, "mean_absolute_difference_in_changes_between_members_as_percent_of_their_mean_size": 11.5}, "LDA against PBEsol": {"on_each_member's_sign": {"agree": 2, "disagree": 0}, "on_each_pair's_order": {"agree": 0, "disagree": 0, "too_close_to_tell": 1}, "mean_difference": 0.05, "mean_absolute_difference_as_percent_of_the_mean_size": 4.5, "mean_absolute_difference_in_changes_between_members_as_percent_of_their_mean_size": null}}}]}